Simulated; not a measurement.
{"formula": "Zn2AsAt", "space_group": "I-42d", "property": "Bader charges", "method": {"name": "r²SCAN+rVV10, with Bader's analysis of the density", "program": "our DFT code", "known_error": "In our tests on over 100 crystals, our DFT code's and VASP's mean charges of an element differed by 0.01 e in the median, and by about 0.3 e at most, in perchlorates, where our DFT code's match a calculation with all the electrons."}, "notes": ["A Bader charge is not an oxidation state: in a salt it's usually smaller, and in an alloy it also counts how the atoms share the space.", "Our own script averages the atoms' charges, and gives any maximum of the density on a bond between two like atoms of a non-metal or metalloid to those atoms.", "The values leave out spin–orbit coupling.", "The remaining notes are on the crystal's structure and ground state.", "Nearly all the compounds of At from which the hull is built are copies of like elements' compounds, so a missing competing phase is likelier than usual.", "Spin–orbit coupling, left out unless a result names it, is strong in At. In our r²SCAN tests it raised four astatides' formation energies by 0.2 eV per At atom, lowered KAtF₄'s by as much, and narrowed the astatides' gaps by up to 0.9 eV.", "The ground state's two gaps alone don't show whether spin–orbit coupling has inverted the bands.", "The gap in r²SCAN+rVV10 is typically 20 to 30% too narrow, by our tests.", "With spin–orbit coupling a gap in r²SCAN+rVV10 is usually too narrow, unless the bands are inverted, so it needn't be nearer the real one than the gap without."], "values": {"mean_charges_e": {"Zn": 0.58, "As": -0.76, "At": -0.4}, "mean_basin_volumes_Å3": {"Zn": 17.9, "As": 30.4, "At": 45.4}}, "structure": {"cell": {"a": 6.094, "c": 12.009}, "sites": [["Zn", "8d", 0.1673, 0.25, 0.125], ["As", "4a", 0, 0, 0], ["At", "4b", 0, 0, 0.5]], "relaxed_in": "r²SCAN+rVV10", "starting_structure": "a guess, made by putting other elements into another crystal's structure, with its cell estimated from like compounds, by learned potentials and a fit to DFT's volumes"}, "ground_state": {"method": "r²SCAN+rVV10", "program": "our DFT code", "energy_above_hull_meV_per_atom": 0, "magnetic_order": "none"}, "run_times": {"this_property": ["Our DFT code, r²SCAN+rVV10 single point with Bader charges (8 atoms, 200 k-points): 79 s on 4 vCPUs (Intel Xeon)."]}}